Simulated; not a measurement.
{"material": "P-3m1 La₂O₃(01-11) on Pnma CaH₂(001)", "family": "junctions of semiconductors and insulators", "design": {"substrate": "CaH2", "film": "La2O3", "fit": 1}, "method": "One abrupt interface between two stoichiometric slabs in vacuum, at 0 K, with the film strained to the substrate. Indices are on the axes of each space group's standard setting. Each crystal was relaxed beforehand in r²SCAN+rVV10 in VASP. The learned potential PET-MAD ranked its faces and endings, and with D3 chose the arrangement, and but for magnetic metals and some other magnets set the film's thinning and inner displacements and each slab's far face, which DFT holds as they are. r²SCAN+rVV10 in our DFT code (PAW, 480 eV, dipole correction) relaxed up to 6 Å on each side of the interface, and the same atoms of each slab alone, for up to three pairs of endings. The values are those of the pair with the highest work of separation less the cost of its two cuts, which is the potential's less what the bare slabs gain in DFT. Band edges are those of the unstrained bulk crystals in HSE06, plus any spin–orbit shift from r²SCAN in VASP, lined up by the atoms' potentials in each slab's middle, and followed to the interface along any field there.", "check_against_measurements": {"summary": "The valence offsets were compared with published measurements on 103 pairs, whatever face was measured, and the conduction offsets on 40, many of them derived from measured gaps. They were 0.91 and 0.93 eV off (root mean square). Half of the valence offsets were within 0.38 eV, but 19 missed by over 1 eV, and the worst by 3.9 eV. Sorted afterwards, those with a face that is said to be made neutral by a partly filled plane, or with a warning of a field, did no better than predicting no change, and those with a gap of over 6 eV were about 1.2 eV off. The work and the dipole are unchecked. About a fifth of the library was added after this comparison: most of its magnets, ordered alloys and semimetals, every crystal of over 24 atoms, and those with Pr, Nd or a noble gas.", "properties": {"valence offset": {"bar": "missed, with a mean error in a change of 0.92 eV, against a bar of 0.35 and 1.76 for predicting no change", "least_change_taken_as_resolved": "0.95 eV"}, "conduction offset": {"bar": "missed, with a mean error in a change of 0.70 eV, against a bar of 0.35 and 1.42 for predicting no change", "least_change_taken_as_resolved": "0.95 eV"}}}, "warnings": ["Nothing tests how far the two crystals would react in time, or whether this interface could be grown. Other faces, endings or oxygen contents can give very different values."], "substrate": {"formula": "CaH2", "space_group": "Pnma", "lattice_lengths_A": [5.885, 3.543, 6.763], "face": "(001)", "cells_in_the_ending": 1, "outer_planes_before_relaxing": "H, CaH at 0.6 Å, CaH at 1.8 Å, H at 2.4 Å", "on_the_relaxed_bare_face": "each element's outermost atom lies at a depth of 0.0 Å for H and 0.5 Å for Ca", "hse06_gap_eV": 4.13, "r2scan_rvv10_gap_without_spin_orbit_coupling_eV": 3.54, "spin_orbit_coupling_included": false, "bare_ionisation_energy_eV": 5.18, "bare_electron_affinity_eV": 1.05}, "film": {"formula": "La2O3", "space_group": "P-3m1", "lattice_lengths_A": [3.924, 3.924, 6.077], "face": "(01-11)", "cells_in_the_ending": 1, "outer_planes_before_relaxing": "O, LaO at 0.8 Å, La at 1.2 Å, O at 1.9 Å", "on_the_relaxed_bare_face": "each element's outermost atom lies at a depth of 0.0 Å for O and 0.6 Å for La", "note": "The lattice lengths are the unstrained crystal's, and the bare levels the strained film's.", "hse06_gap_eV": 5.27, "r2scan_rvv10_gap_without_spin_orbit_coupling_eV": 4.18, "spin_orbit_coupling_included": true, "bare_ionisation_energy_eV": 5.92, "bare_electron_affinity_eV": 0.64}, "fit": "3 cells of La₂O₃(01-11) on 4 of CaH₂(001), with [1-101] along [1-20], in 83.4 Å² and 249 atoms; the film is strained by +1.8% and +0.0% in the plane and −0.5% along its normal", "values": {"valence_offset_eV": -1.12, "conduction_offset_eV": 0.02, "work_of_separation_J_per_m2": 0.9, "shortest_distance_across_A": 2.22, "interface_dipole_eV": -0.39, "alignment": "between types I and II, as the two conduction edges are nearly level"}, "standard_errors": {}, "definitions": {"valence_offset_eV": "The film's valence edge less the substrate's.", "conduction_offset_eV": "The film's conduction edge less the substrate's.", "work_of_separation_J_per_m2": "The energy to part the interface into two relaxed slabs, with the film still strained.", "shortest_distance_across_A": "The shortest distance between an atom of the substrate and one of the film.", "interface_dipole_eV": "How far joining raises the film's levels against the substrate's, from where a common vacuum level puts them."}, "search": ["the learned potential PET-MAD, with D3's dispersion, relaxed 32 placings, and has a work of separation of 0.97 J/m² for this one", "CaH₂ ends, before relaxing and in one cell of its face, in H, CaH at 0.6 Å, CaH at 1.8 Å, H at 2.4 Å", "La₂O₃ ends, before relaxing and in one cell of its face, in O, LaO at 0.8 Å, La at 1.2 Å, O at 1.9 Å"], "other_endings": [], "bonding": "shortest distance across 2.22 Å (O–Ca, the film's atom first); contacts within 1.17 times their covalent radii and 0.7 Å of both atoms' shortest: O–Ca 4.8 per nm² at 2.22–2.36 Å, La–H 4.8 per nm² at 2.50–2.68 Å", "structure": {"cell_A": [[7.086, 5.885, 0.0], [-7.086, 5.885, 0.0], [0.0, 0.0, 53.76]], "symbols": "H Ca H H Ca H H Ca H H Ca H H Ca H H Ca H H Ca H H Ca H H Ca H H Ca H H Ca H H Ca H H Ca H H Ca H H Ca H H Ca H H Ca H H Ca H H Ca H H Ca H H Ca H H Ca H H Ca H H Ca H H Ca H H Ca H H Ca H H Ca H H Ca H H Ca H H Ca H H Ca H H Ca H H Ca H H Ca H H Ca H H Ca H H Ca H H Ca H H Ca H H Ca H H Ca H H Ca H H Ca H H Ca H H Ca H H Ca H H Ca H O La O La O O La O La O O La O La O O La O La O O La O La O O La O La O O La O La O O La O La O O La O La O O La O La O O La O La O O La O La O O La O La O O La O La O O La O La O O La O La O O La O La O O La O La O O La O La O O La O La O O La O La O", "substrate_atoms": 144, "positions_from_the_learned_potential_A": [[-0.89, 9.04, 6.96], [4.43, 4.4, 7.45], [-2.66, 6.64, 7.42], [-0.89, 10.98, 8.58], [-0.89, 7.33, 8.69], [-2.66, 8.96, 9.29], [-2.66, 6.02, 10.2], [-0.89, 10.24, 10.66], [-0.89, 7.97, 10.9], [4.43, 3.79, 11.85], [-2.66, 7.42, 12.12], [6.2, 5.73, 12.55], [-0.89, 8.67, 13.56], [4.43, 4.47, 13.99], [-2.66, 6.73, 14.26], [-0.89, 10.92, 15.23], [-0.89, 7.29, 15.51], [-2.66, 8.99, 15.94], [-2.66, 6.04, 16.94], [-0.89, 10.24, 17.37], [-0.89, 7.98, 17.64], [4.43, 3.79, 18.62], [-2.66, 7.42, 18.89], [6.2, 5.73, 19.32], [-0.89, 8.67, 20.32], [4.43, 4.47, 20.75], [-2.65, 6.74, 21.0], [-0.91, 10.89, 21.98], [-0.9, 7.29, 22.23], [-2.66, 9.01, 22.7], [-2.57, 5.95, 23.53], [-1.02, 10.26, 24.17], [-0.98, 8.04, 24.37], [-2.77, 9.38, 25.71], [-2.64, 7.06, 25.6], [6.02, 5.99, 25.98], [2.65, 3.16, 6.96], [0.89, 4.4, 7.45], [0.88, 0.76, 7.42], [2.66, 5.1, 8.58], [-4.43, 7.33, 8.69], [0.88, 3.07, 9.29], [-6.2, 6.02, 10.2], [2.66, 4.36, 10.66], [-4.43, 7.97, 10.9], [0.89, 3.79, 11.85], [0.89, 1.53, 12.12], [2.66, 5.73, 12.55], [2.66, 2.78, 13.56], [0.89, 4.47, 13.99], [0.89, 0.85, 14.26], [2.66, 5.04, 15.23], [-4.43, 7.29, 15.51], [0.89, 3.1, 15.94], [-6.2, 6.04, 16.94], [2.66, 4.35, 17.37], [-4.43, 7.98, 17.64], [0.89, 3.79, 18.62], [0.89, 1.53, 18.89], [2.66, 5.73, 19.32], [2.66, 2.78, 20.32], [0.89, 4.47, 20.75], [0.88, 0.84, 20.98], [2.65, 4.99, 22.01], [-4.43, 7.32, 22.2], [0.87, 3.06, 22.67], [-6.25, 5.95, 23.4], [2.64, 4.31, 24.24], [-4.38, 7.91, 24.34], [0.86, 3.48, 25.38], [0.86, 1.22, 25.33], [2.67, 6.16, 25.77], [2.65, 9.04, 6.96], [0.89, 10.29, 7.45], [0.88, 6.64, 7.42], [-4.43, 5.1, 8.58], [2.66, 7.33, 8.69], [0.88, 8.96, 9.29], [0.89, 6.02, 10.2], [-4.43, 4.36, 10.66], [2.66, 7.97, 10.9], [0.89, 9.67, 11.85], [0.89, 7.42, 12.12], [-4.43, 5.73, 12.55], [2.66, 8.67, 13.56], [0.89, 10.36, 13.99], [0.89, 6.73, 14.26], [-4.43, 5.04, 15.23], [2.66, 7.29, 15.51], [0.89, 8.99, 15.94], [0.89, 6.04, 16.94], [-4.43, 4.35, 17.37], [2.66, 7.98, 17.64], [0.89, 9.67, 18.62], [0.89, 7.42, 18.89], [-4.43, 5.73, 19.32], [2.66, 8.67, 20.32], [0.89, 10.36, 20.75], [0.89, 6.73, 21.01], [-4.42, 5.07, 21.88], [2.67, 7.25, 22.24], [0.9, 8.92, 22.7], [0.9, 6.02, 23.58], [-4.39, 4.38, 23.94], [2.72, 8.14, 24.31], [0.9, 9.92, 25.3], [0.9, 7.55, 25.35], [-4.41, 5.76, 25.61], [-0.89, 3.16, 6.96], [-2.66, 4.4, 7.45], [4.43, 6.64, 7.42], [-0.89, 5.1, 8.58], [-0.89, 1.44, 8.69], [-2.66, 3.07, 9.29], [4.43, 6.02, 10.2], [-0.89, 4.36, 10.66], [-0.89, 2.08, 10.9], [-2.66, 3.79, 11.85], [4.43, 7.42, 12.12], [-0.89, 5.73, 12.55], [-0.89, 2.78, 13.56], [-2.66, 4.47, 13.99], [4.43, 6.73, 14.26], [-0.89, 5.04, 15.23], [-0.89, 1.41, 15.51], [-2.66, 3.1, 15.94], [4.43, 6.04, 16.94], [-0.89, 4.35, 17.37], [-0.89, 2.1, 17.64], [-2.66, 3.79, 18.62], [4.43, 7.42, 18.89], [-0.89, 5.73, 19.32], [-0.89, 2.78, 20.32], [-2.66, 4.47, 20.75], [4.42, 6.72, 21.0], [-0.87, 5.03, 21.95], [-0.89, 1.39, 22.2], [-2.66, 3.11, 22.67], [4.4, 6.01, 23.65], [-0.81, 4.34, 24.09], [-0.93, 2.11, 24.3], [-2.61, 3.99, 25.53], [4.43, 7.56, 25.58], [-0.69, 5.91, 25.92], [3.12, 4.6, 46.8], [2.01, 2.63, 46.23], [-0.1, 4.62, 45.78], [-1.88, 2.63, 45.64], [-3.01, 4.6, 45.02], [1.5, 2.64, 43.97], [0.33, 4.6, 43.35], [-1.6, 2.64, 43.13], [-3.48, 8.52, 42.74], [2.48, 4.6, 42.12], [-0.19, 4.59, 41.03], [-1.34, 2.65, 40.37], [-3.24, 8.53, 40.1], [1.94, 4.59, 39.84], [0.79, 2.65, 39.18], [-1.88, 2.63, 38.08], [-3.03, 8.53, 37.42], [2.16, 4.6, 37.15], [0.26, 2.63, 36.89], [-0.9, 4.61, 36.23], [-3.56, 8.52, 35.13], [2.37, 4.61, 34.47], [0.47, 2.64, 34.2], [-1.43, 4.59, 33.94], [-2.59, 2.65, 33.28], [1.81, 4.58, 32.18], [0.71, 2.61, 31.52], [-1.29, 4.61, 31.37], [3.99, 4.58, 31.03], [2.84, 2.57, 30.37], [0.09, 2.74, 29.27], [-0.78, 4.65, 28.3], [-2.67, 6.98, 27.95], [2.43, 2.71, 28.13], [1.31, 4.63, 27.68], [-3.97, 6.56, 46.8], [-5.08, 4.6, 46.23], [-0.1, 0.7, 45.78], [5.21, 4.6, 45.64], [4.07, 6.56, 45.02], [1.5, 10.49, 43.97], [0.33, 0.68, 43.35], [5.48, 4.6, 43.13], [-3.48, 4.6, 42.74], [-4.61, 6.56, 42.12], [-0.19, 0.67, 41.03], [-1.34, 10.49, 40.37], [-3.24, 4.6, 40.1], [-5.14, 6.55, 39.84], [0.79, 10.49, 39.18], [5.21, 4.59, 38.08], [-3.03, 4.61, 37.42], [-4.93, 6.57, 37.15], [0.26, 10.48, 36.89], [6.19, 6.57, 36.23], [-3.56, 4.59, 35.13], [-4.72, 6.57, 34.47], [0.47, 10.49, 34.2], [5.65, 6.55, 33.94], [4.5, 4.61, 33.28], [-5.17, 6.49, 32.13], [0.75, 10.49, 31.46], [5.98, 6.56, 31.24], [-3.03, 6.49, 31.0], [-4.08, 4.58, 30.02], [0.31, 10.45, 29.15], [6.17, 6.53, 28.62], [4.39, 7.97, 27.89], [-4.89, 4.57, 27.77], [-5.89, 6.68, 27.5], [3.12, 8.52, 46.8], [2.01, 6.56, 46.23], [-0.1, 8.54, 45.78], [-1.88, 6.56, 45.64], [-3.01, 8.52, 45.02], [1.5, 6.57, 43.97], [0.33, 8.53, 43.35], [-1.6, 6.56, 43.13], [3.6, 6.56, 42.74], [2.48, 8.53, 42.12], [-0.19, 8.52, 41.03], [-1.34, 6.57, 40.37], [3.84, 6.57, 40.1], [1.94, 8.52, 39.84], [0.79, 6.57, 39.18], [-1.88, 6.55, 38.08], [4.06, 6.57, 37.42], [2.16, 8.53, 37.15], [0.26, 6.55, 36.89], [-0.9, 8.53, 36.23], [3.52, 6.55, 35.13], [2.37, 8.53, 34.47], [0.47, 6.57, 34.2], [-1.43, 8.52, 33.94], [-2.59, 6.57, 33.28], [1.9, 8.61, 32.15], [0.71, 6.58, 31.59], [-1.14, 8.54, 31.2], [-3.02, 2.7, 31.02], [2.87, 6.62, 30.51], [0.1, 6.48, 29.33], [-0.94, 8.53, 28.65], [4.38, 4.61, 28.7], [2.44, 6.49, 28.25], [1.14, 8.34, 27.42]], "relaxed_positions_A": [[-0.89, 9.04, 6.96], [4.43, 4.4, 7.45], [-2.66, 6.64, 7.42], [-0.89, 10.98, 8.58], [-0.89, 7.33, 8.69], [-2.66, 8.96, 9.29], [-2.66, 6.02, 10.2], [-0.89, 10.24, 10.66], [-0.89, 7.97, 10.9], [4.43, 3.79, 11.85], [-2.66, 7.42, 12.12], [6.2, 5.73, 12.55], [-0.89, 8.67, 13.56], [4.43, 4.47, 13.99], [-2.66, 6.73, 14.26], [-0.89, 10.92, 15.23], [-0.89, 7.29, 15.51], [-2.66, 8.99, 15.94], [-2.66, 6.04, 16.94], [-0.89, 10.24, 17.37], [-0.89, 7.98, 17.64], [4.43, 3.79, 18.62], [-2.66, 7.42, 18.89], [6.2, 5.73, 19.32], [-0.89, 8.67, 20.32], [4.43, 4.47, 20.75], [-2.65, 6.74, 21.0], [-0.91, 10.88, 22.0], [-0.9, 7.28, 22.24], [-2.67, 9.01, 22.72], [-2.57, 5.95, 23.56], [-1.04, 10.26, 24.19], [-1.01, 8.03, 24.39], [-2.8, 9.32, 25.84], [-2.63, 6.98, 25.65], [5.99, 6.0, 26.01], [2.65, 3.16, 6.96], [0.89, 4.4, 7.45], [0.88, 0.76, 7.42], [2.66, 5.1, 8.58], [-4.43, 7.33, 8.69], [0.88, 3.07, 9.29], [-6.2, 6.02, 10.2], [2.66, 4.36, 10.66], [-4.43, 7.97, 10.9], [0.89, 3.79, 11.85], [0.89, 1.53, 12.12], [2.66, 5.73, 12.55], [2.66, 2.78, 13.56], [0.89, 4.47, 13.99], [0.89, 0.85, 14.26], [2.66, 5.04, 15.23], [-4.43, 7.29, 15.51], [0.89, 3.1, 15.94], [-6.2, 6.04, 16.94], [2.66, 4.35, 17.37], [-4.43, 7.98, 17.64], [0.89, 3.79, 18.62], [0.89, 1.53, 18.89], [2.66, 5.73, 19.32], [2.66, 2.78, 20.32], [0.89, 4.47, 20.75], [0.89, 0.85, 20.98], [2.65, 4.97, 22.04], [-4.42, 7.32, 22.21], [0.88, 3.07, 22.71], [-6.25, 5.96, 23.4], [2.63, 4.3, 24.3], [-4.36, 7.9, 24.39], [0.85, 3.44, 25.44], [0.86, 1.18, 25.35], [2.68, 6.18, 25.79], [2.65, 9.04, 6.96], [0.89, 10.29, 7.45], [0.88, 6.64, 7.42], [-4.43, 5.1, 8.58], [2.66, 7.33, 8.69], [0.88, 8.96, 9.29], [0.89, 6.02, 10.2], [-4.43, 4.36, 10.66], [2.66, 7.97, 10.9], [0.89, 9.67, 11.85], [0.89, 7.42, 12.12], [-4.43, 5.73, 12.55], [2.66, 8.67, 13.56], [0.89, 10.36, 13.99], [0.89, 6.73, 14.26], [-4.43, 5.04, 15.23], [2.66, 7.29, 15.51], [0.89, 8.99, 15.94], [0.89, 6.04, 16.94], [-4.43, 4.35, 17.37], [2.66, 7.98, 17.64], [0.89, 9.67, 18.62], [0.89, 7.42, 18.89], [-4.43, 5.73, 19.32], [2.66, 8.67, 20.32], [0.89, 10.36, 20.75], [0.89, 6.73, 21.01], [-4.42, 5.07, 21.89], [2.67, 7.23, 22.25], [0.9, 8.91, 22.75], [0.89, 6.01, 23.61], [-4.4, 4.39, 23.95], [2.72, 8.14, 24.33], [0.89, 9.97, 25.3], [0.89, 7.59, 25.34], [-4.41, 5.74, 25.63], [-0.89, 3.16, 6.96], [-2.66, 4.4, 7.45], [4.43, 6.64, 7.42], [-0.89, 5.1, 8.58], [-0.89, 1.44, 8.69], [-2.66, 3.07, 9.29], [4.43, 6.02, 10.2], [-0.89, 4.36, 10.66], [-0.89, 2.08, 10.9], [-2.66, 3.79, 11.85], [4.43, 7.42, 12.12], [-0.89, 5.73, 12.55], [-0.89, 2.78, 13.56], [-2.66, 4.47, 13.99], [4.43, 6.73, 14.26], [-0.89, 5.04, 15.23], [-0.89, 1.41, 15.51], [-2.66, 3.1, 15.94], [4.43, 6.04, 16.94], [-0.89, 4.35, 17.37], [-0.89, 2.1, 17.64], [-2.66, 3.79, 18.62], [4.43, 7.42, 18.89], [-0.89, 5.73, 19.32], [-0.89, 2.78, 20.32], [-2.66, 4.47, 20.75], [4.42, 6.72, 21.0], [-0.87, 5.02, 21.97], [-0.89, 1.39, 22.2], [-2.66, 3.11, 22.69], [4.39, 6.02, 23.69], [-0.8, 4.33, 24.11], [-0.93, 2.1, 24.31], [-2.61, 4.05, 25.6], [4.43, 7.59, 25.6], [-0.65, 5.92, 25.97], [3.18, 4.59, 46.85], [2.07, 2.63, 46.29], [-0.05, 4.62, 45.84], [-1.82, 2.63, 45.7], [-2.95, 4.6, 45.08], [1.56, 2.64, 44.02], [0.39, 4.6, 43.41], [-1.54, 2.64, 43.18], [-3.42, 8.52, 42.8], [2.54, 4.6, 42.17], [-0.13, 4.59, 41.09], [-1.28, 2.64, 40.43], [-3.18, 8.52, 40.16], [2.0, 4.59, 39.89], [0.85, 2.65, 39.24], [-1.82, 2.63, 38.13], [-2.97, 8.53, 37.48], [2.21, 4.6, 37.21], [0.31, 2.63, 36.94], [-0.84, 4.61, 36.29], [-3.51, 8.51, 35.18], [2.43, 4.61, 34.53], [0.53, 2.64, 34.26], [-1.37, 4.59, 33.99], [-2.53, 2.65, 33.34], [1.83, 4.58, 32.24], [0.74, 2.61, 31.56], [-1.26, 4.61, 31.46], [4.02, 4.58, 31.07], [2.87, 2.57, 30.39], [0.01, 2.73, 29.34], [-0.83, 4.66, 28.32], [-2.68, 6.89, 28.01], [2.44, 2.73, 28.15], [1.3, 4.63, 27.73], [-3.91, 6.56, 46.85], [-5.02, 4.59, 46.29], [-0.05, 0.7, 45.84], [5.26, 4.59, 45.7], [4.13, 6.56, 45.08], [1.56, 10.49, 44.02], [0.39, 0.68, 43.41], [5.54, 4.6, 43.18], [-3.42, 4.6, 42.8], [-4.55, 6.56, 42.17], [-0.13, 0.67, 41.09], [-1.28, 10.49, 40.43], [-3.18, 4.6, 40.16], [-5.08, 6.55, 39.89], [0.85, 10.49, 39.24], [5.27, 4.59, 38.13], [-2.97, 4.61, 37.48], [-4.87, 6.56, 37.21], [0.31, 10.47, 36.94], [6.24, 6.57, 36.29], [-3.51, 4.59, 35.18], [-4.66, 6.57, 34.53], [0.53, 10.48, 34.26], [5.71, 6.55, 33.99], [4.56, 4.61, 33.34], [-5.14, 6.49, 32.19], [0.77, 10.49, 31.5], [6.0, 6.53, 31.3], [-2.99, 6.49, 31.02], [-4.02, 4.58, 30.06], [0.31, 10.45, 29.19], [6.17, 6.53, 28.63], [4.38, 8.0, 27.91], [-4.86, 4.59, 27.8], [-5.89, 6.7, 27.51], [3.18, 8.52, 46.85], [2.07, 6.55, 46.29], [-0.05, 8.54, 45.84], [-1.82, 6.55, 45.7], [-2.95, 8.52, 45.08], [1.56, 6.56, 44.02], [0.39, 8.52, 43.41], [-1.54, 6.56, 43.18], [3.66, 6.56, 42.8], [2.54, 8.52, 42.17], [-0.13, 8.51, 41.09], [-1.28, 6.57, 40.43], [3.9, 6.56, 40.16], [2.0, 8.51, 39.89], [0.85, 6.57, 39.24], [-1.82, 6.55, 38.13], [4.12, 6.57, 37.48], [2.21, 8.52, 37.21], [0.31, 6.55, 36.94], [-0.84, 8.53, 36.29], [3.58, 6.55, 35.18], [2.43, 8.53, 34.53], [0.53, 6.56, 34.26], [-1.37, 8.51, 33.99], [-2.53, 6.57, 33.34], [1.92, 8.6, 32.21], [0.75, 6.58, 31.62], [-1.12, 8.56, 31.25], [-2.97, 2.7, 31.06], [2.9, 6.62, 30.52], [0.06, 6.51, 29.38], [-0.94, 8.53, 28.66], [4.38, 4.59, 28.73], [2.42, 6.51, 28.26], [1.15, 8.37, 27.42]], "largest_force_eV_per_A": 0.013}, "run_times": ["structure search with the learned potential PET-MAD and D3 (249 atoms): 331 s on 16 vCPUs (Intel Xeon).", "r²SCAN+rVV10 potentials and edges of a bulk crystal in our DFT code, 2 runs (5 to 12 atoms): 4 to 6 s each on 16 vCPUs (AMD EPYC).", "HSE06 band edges of a bulk crystal in our DFT code, 2 runs (5 to 12 atoms): 5 to 7 s each on 16 vCPUs (AMD EPYC).", "r²SCAN+rVV10 relaxation of a slab in our DFT code, 3 runs (105 to 249 atoms): 53 to 542 s each on 16 vCPUs (AMD EPYC).", "r²SCAN+rVV10 single point of a slab in our DFT code (249 atoms): 225 s on 60 vCPUs (AMD EPYC).", "r²SCAN+rVV10 single point of a slab in our DFT code, 2 runs (105 to 144 atoms): 114 to 130 s each on 16 vCPUs (AMD EPYC)."]}